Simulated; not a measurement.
{"formula": "AgCuCr4Se8", "space_group": "F-43m", "property": "orbital make-up of the electronic states", "method": {"name": "r²SCAN, with Löwdin's projections of the states", "program": "our DFT code", "known_error": "In our tests on 61 crystals, our DFT code and VASP agreed within 0.05 eV on a centre and 1 point on a share nine times in ten, but another choice of orbitals often changes a share by 10 to 60% of itself, and typically moves a centre by 0.1 eV, or by 0.3 for an early metal's d and 0.7 for a metal's p."}, "notes": ["Our DFT code projects the states on free atoms' orbitals, made orthogonal by Löwdin's method, and our own script averages over energy, so counts and shares are approximate.", "A shell's centre is the mean energy of the middle 80% of its filled states, over all its element's atoms, and its marks are the means around their 10% and 90% points. Its count includes its share of the bonds, so a formally empty shell has one too.", "Energies are from the Fermi level, and states are counted down to −12 eV, or −17 for Cr 3d and Se 4p. A shell may have gaps between its marks, so its centre is a mean and needn't be a level. Weight in a distant band can pull a mark far out, and the centre too.", "Densities of states are of both spins, and are converged to about 5%, except beside narrow peaks and in dips. Those at the Fermi level are averaged over about 0.1 eV, so beside a steep edge they take in its tail.", "The rest of the states lies in shells that aren't named, such as most elements' outer s, or in no orbital, as between the atoms. Most metals' empty p shells aren't projected on, so their neighbours' counts and shares take in part of that weight.", "These states are calculated without spin–orbit coupling, which would split Se 4p.", "The remaining notes are on the crystal's structure and ground state.", "Without a U, r²SCAN can turn an insulating sulfide or selenide with moments into a metal, as r²SCAN did GaV₄S₈ in our tests, though most such metals had no gap in HSE06 either.", "r²SCAN can give a metal moments that are too large, or that the real one lacks, and can choose the wrong order."], "values": {"filled_shells": {"Ag 4d": {"electrons_per_atom": 9.7, "centre_eV": -4.0, "lower_mark_eV": -5.1, "upper_mark_eV": -1.9}, "Cu 3d": {"electrons_per_atom": 9.7, "centre_eV": -2.12, "lower_mark_eV": -3.5, "upper_mark_eV": -0.9}, "Cr 3d": {"electrons_per_atom": 4.8, "centre_eV": -2.06, "lower_mark_eV": -4.7, "upper_mark_eV": -0.8}, "Se 4p": {"electrons_per_atom": 4.6, "centre_eV": -2.94, "lower_mark_eV": -5.0, "upper_mark_eV": -0.8}}, "states_at_the_fermi_level_per_eV_per_atom": 0.37, "mean_states_per_eV_per_atom_in_ranges_from_the_fermi_level": {"−1.5 to 0 eV": 0.93, "−0.3 to 0 eV": 0.36, "0 to 0.3 eV": 0.33, "0 to 1.5 eV": 0.12}, "shares_at_the_fermi_level_percent": {"Se 4p": 67, "Cr 3d": 18, "Cu 3d": 8, "Ag 4d": 4, "the rest": 4}, "states_at_the_fermi_level_per_eV_per_atom_of_its_element": {"Ag 4d": 0.22, "Cu 3d": 0.39, "Cr 3d": 0.23, "Se 4p": 0.43}}, "structure": {"cell": {"a": 10.527}, "sites": [["Ag", "4a", 0, 0, 0], ["Cu", "4c", 0.25, 0.25, 0.25], ["Cr", "16e", 0.6241, 0.6241, 0.6241], ["Se", "16e", 0.3824, 0.3824, 0.3824], ["Se", "16e", 0.8618, 0.8618, 0.8618]], "relaxed_in": "r²SCAN", "starting_structure": "a guess, made by putting other elements into another crystal's structure, and relaxing or resizing it with learned potentials"}, "ground_state": {"method": "r²SCAN", "program": "our DFT code", "energy_above_hull_meV_per_atom": 8, "magnetic_order": "ferromagnetic"}, "notes_on_the_results": {"notes": ["Within 1.5 eV of the Fermi level the density of states, per eV and atom and averaged over about 0.1 eV, is highest (1.92) at −1.30 eV. It stays above half of that from −1.73 to −1.12 eV, which reaches beyond those 1.5 eV. Unaveraged, it is under 0.002, as in a gap or a very light band, from about +0.67 to +1.17 eV.", "The remaining notes are on the crystal's structure and ground state.", "The ground state's Fermi level lies about 0.6 eV below a gap of about 0.5 eV, with 2 holes between them for every 14 atoms."]}, "run_times": {"this_property": ["Our DFT code, r²SCAN single point with density of states (14 atoms, 6×6×6 k-mesh, 11×11×11 k-mesh for the density of states, spin-polarised): 64 s on 16 vCPUs (AMD EPYC)."]}}